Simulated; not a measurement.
{"reaction": "MoF5 + Al(N(CH3)2)3 → Mo(N(CH3)2)F4 + Al(N(CH3)2)2F", "what": "Exchange of ligands in the gas: F on Mo changes places with N(CH3)2 on the Al of Al(N(CH3)2)3.", "about": "One reaction of two uncharged molecules in the gas. The first is a precursor for atomic layer or chemical vapour deposition, a fragment of one or the product of its earlier exchanges, and the other a co-reactant, etchant, by-product or radical that it may meet. Such reactions run where doses overlap, and are only analogues of those on a surface. The reaction was listed by rule, so the same pair may react faster in another way, and its molecules may never have been made. Each is taken as a monomer, though some, such as BH3 and many of Al's, dimerise. Formulas show which atoms are joined, and no multiple bonds.", "method": {"program": "PySCF 2.15.1, in Gaussian basis sets with density fitting. Elements beyond Kr have scalar-relativistic core potentials, and lighter ones no relativity.", "search": "The learned potential OrbMol-v2 searched each molecule's shapes, conformers and spins. It sought the path from random guesses with the bonds half made, and by drawing the free molecules together, and followed each saddle down on both sides. Isomers of one complex are taken to interconvert freely.", "structures": "The lowest few forms of each molecule and the lowest path's saddles were relaxed in ωB97X-D3(BJ), in def2-TZVP with def2-SVP on C and H. So were that path's intermediates, and the reactants' complex and the deepest one where the potential binds them by over 34 kJ/mol, in one whole spin. That functional also gave the harmonic vibrations (by finite differences), the dipoles, the Mayer bond orders and the Hirshfeld charges, whose free atoms are spherical, spin-restricted Hartree–Fock ones.", "energies": "Single points on those structures in def2-TZVPD, with no counterpoise correction. ωB97M-V is the main method, and each molecule has the spin that is lowest in it. Open shells are unrestricted, and so is a singlet saddle, pair's complex or molecule with a partly filled d shell, where ωB97X-D3(BJ) finds that lower. Those states were tested for stability only in that functional, from which the others start. The d⁰ molecules of Cr, Ru and Os were tested too, unless a doubt says otherwise, but are taken as open shells only where all four functionals prefer that by 8 kJ/mol or more, since exact exchange favours it. Other singlet molecules are restricted and untested. r²SCAN has no exact exchange, and usually puts barriers too low. Spin–orbit coupling is left out, but for the levels of free O, OH and halogen atoms, which are from separate first-order PBE0 runs in our DFT code.", "thermal_terms": "Ideal gases at 1 bar, of rigid rotors with unscaled harmonic vibrations, each in one conformer. The entropy of modes under about 100 cm⁻¹ is damped by Grimme's formula. All the methods share these terms.", "rates": "Transition-state theory from the free reactants over each saddle, with Eckart's tunnelling. That is in series with their meeting, as hard spheres 5 Å across, and with the products' parting, by detailed balance with such a meeting (or for a single product, with its falling apart at kT/h). They're forward rates, in the limit of high pressure, with any complex in a steady state. An error of 10 kJ/mol changes one eightfold at 300 °C. The shared entropies' error can be tenfold too, and isn't in the spread."}, "known_errors": ["Against measurements on small molecules, ωB97M-V missed three of our five marks. Its reaction enthalpies are off by 7 kJ/mol on average (8%) in 27 cases with no transition metal, which passed, and by 20 (24%) in 14 with one, which missed. Its 16 rates of abstraction are off threefold on average, which passed. Its 12 other rates are off twentyfold, and their changes between like cases by 106%, which missed. The worst are its only two of transition metals: Ti(NMe2)4 with NH3 is ten million times too slow, for no known reason, and Fe(CO)4 with H2, which changes spin, 20,000 times too fast. Its 20 activation energies are off by 7 kJ/mol (42%), which missed. In that order CCSD(T), which lacks that Ti case, is off by 6%, 16%, elevenfold, eightfold and 21%. Four more cases have no calculated rate. Nearly all the rates are of silanes and germanes, and none is of Mo, W, Ru, Rh or Ir, nor of an exchange between centres, a silylation, an addition to an oxo or a transfer of O.", "In 47 random cases with a rate, most of them small, a separate search from other random starts gave one over ten times higher in 1 (2%), by 300,000 times, and over ten times lower in 2.", "DFT refines only the potential's lowest saddle for a stage, unless that fails. "], "molecules": {"MoF5": {"spin": "doublet", "reacting_bonds": ["Mo–F 1.81 Å, order 0.96"], "charges_e": ["Mo +1.08"], "dipole_D": 0.73, "symmetry_number": 2}, "Al(N(CH3)2)3": {"spin": "singlet", "reacting_bonds": ["Al–N 1.78 Å, order 1.11"], "charges_e": ["Al +0.58"], "dipole_D": 0.0, "symmetry_number": 6}, "Mo(N(CH3)2)F4": {"spin": "doublet", "reacting_bonds": ["Mo–N 1.86 Å, order 1.33"], "charges_e": ["Mo +0.96"], "dipole_D": 4.2, "symmetry_number": 2}, "Al(N(CH3)2)2F": {"spin": "singlet", "reacting_bonds": ["Al–F 1.66 Å, order 1.05"], "charges_e": ["Al +0.64"], "dipole_D": 2.02, "symmetry_number": 2}}, "reaction_enthalpy_at_298_K_kJ_mol": {"ωB97M-V": -152.3, "PW6B95-D3(BJ)": -159.8, "PBE0-D3(BJ)": -156.8, "r²SCAN-D4": -153.3, "range": "7.5 kJ/mol, 5% of their mean size", "signs": "agree"}, "of_which_zero_point_kJ_mol": 3.5, "reaction_entropy_at_298_K_J_mol_K": 7.1, "ωB97M-V_reaction_free_energy_at_1_bar_kJ_mol": {"100 °C": -155.2, "200 °C": -156.3, "300 °C": -157.4, "400 °C": -158.7}, "paths": [{"whole_spin": "doublet", "tries": 208, "path": "The lowest found. A lower one may exist.", "stages": [{"no_barrier": "On the potential the free reactants can fall together into an intermediate with both the old and the new bonds with no barrier. ωB97X-D3(BJ) single points at 19 places on that approach, from +9 to -230 kJ/mol over those molecules in their lowest spins, show none over 4 kJ/mol, though one between two of them wouldn't show, and that functional and basis tend to bind more than ωB97M-V does."}, {"saddle_between": "an intermediate with both the old and the new bonds and the products' complex, by descents in DFT", "imaginary_mode_cm-1": "80i", "enthalpy_over_the_free_reactants_at_298_K_kJ_mol": {"ωB97M-V": -183.1, "PW6B95-D3(BJ)": -191.0, "PBE0-D3(BJ)": -177.7, "r²SCAN-D4": -194.2, "range": "16.5 kJ/mol, 9% of their mean size", "signs": "agree"}, "of_which_zero_point_kJ_mol": 10.6, "entropy_at_298_K_J_mol_K": -217.7, "parting": ["Mo–F 2.25 Å, order 0.33", "Al–N 1.99 Å, order 0.52"], "forming": ["Mo–N 2.06 Å, order 0.80", "Al–F 1.75 Å, order 0.71"], "charge_on_the_first_reactants_atoms_e": -0.15, "spin_on_them": 0.97, "structure_Å": "Mo 0.00 0.00 0.00; F -0.82 -2.00 -0.63; F 0.80 -0.37 -1.59; F -1.71 0.42 -0.66; F -0.09 1.72 0.57; F 1.66 0.10 0.87; Al -0.33 -2.78 0.87; C -2.75 -4.26 1.42; H -3.24 -4.27 2.42; H -3.19 -3.44 0.83; H -3.01 -5.21 0.92; N -1.31 -4.10 1.53; C -0.68 -5.23 2.19; H -1.02 -5.34 3.24; H 0.42 -5.10 2.21; H -0.89 -6.18 1.67; C 2.40 -2.82 1.74; H 3.09 -1.95 1.68; H 3.02 -3.73 1.72; H 1.90 -2.79 2.72; N 1.44 -2.80 0.66; C 2.08 -3.04 -0.63; H 1.34 -3.03 -1.44; H 2.83 -2.25 -0.85; H 2.60 -4.01 -0.65; C -0.07 -0.69 2.93; H -0.42 -1.41 3.69; H 1.01 -0.76 2.83; H -0.33 0.33 3.27; N -0.74 -0.99 1.65; C -2.21 -0.85 1.81; H -2.72 -1.12 0.88; H -2.47 0.19 2.07; H -2.54 -1.52 2.61"}], "lowest_complexes_found": [{"what": "the products' complex", "enthalpy_over_the_free_reactants_at_298_K_kJ_mol": {"ωB97M-V": -329.5, "PW6B95-D3(BJ)": -334.6, "PBE0-D3(BJ)": -323.0, "r²SCAN-D4": -330.9, "range": "11.6 kJ/mol, 4% of their mean size", "signs": "agree"}, "entropy_at_298_K_J_mol_K": -200.4, "parting": ["Mo–F 4.00 Å, order 0.00", "Al–N 3.63 Å, order 0.00"], "forming": ["Mo–N 1.91 Å, order 1.25", "Al–F 1.67 Å, order 1.06"], "other_bonds_between_the_two": ["Mo–N 2.14 Å, order 0.64", "F–Al 1.77 Å, order 0.67"], "charge_on_the_first_reactants_atoms_e": -0.37, "spin_on_them": 1.07}, {"what": "an intermediate with both the old and the new bonds", "enthalpy_over_the_free_reactants_at_298_K_kJ_mol": {"ωB97M-V": -215.9, "PW6B95-D3(BJ)": -211.1, "PBE0-D3(BJ)": -205.0, "r²SCAN-D4": -214.9, "range": "10.9 kJ/mol, 5% of their mean size", "signs": "agree"}, "entropy_at_298_K_J_mol_K": -198.5, "parting": ["Mo–F 2.09 Å, order 0.39", "Al–N 1.99 Å, order 0.52"], "forming": ["Mo–N 2.09 Å, order 0.76", "Al–F 1.79 Å, order 0.61"], "charge_on_the_first_reactants_atoms_e": -0.1, "spin_on_them": 0.99}]}], "rates": {"°C": [100, 200, 300, 400], "log10_rate_constant_cm3_per_molecule_and_s": {"ωB97M-V": [-9.6, -9.6, -9.5, -9.5], "PW6B95-D3(BJ)": [-9.6, -9.6, -9.5, -9.5], "PBE0-D3(BJ)": [-9.6, -9.6, -9.5, -9.5], "r²SCAN-D4": [-9.6, -9.6, -9.5, -9.5], "range": [0.0, 0.0, 0.0, 0.0]}, "ωB97M-V_log10_chance_per_collision": [0.0, 0.0, 0.0, 0.0], "ωB97M-V_limited_at_300_°C_by": "the reactants' meeting, so this is only a ceiling, and the need to line up can make the real rate far lower", "ωB97M-V_tunnelling_factor_at_the_highest_saddle": [1.0, 1.0, 1.0, 1.0]}, "doubts": ["Some of these results are doubtful; see the notes after them."], "notes_on_the_results": {"doubts": ["DFT didn't confirm the potential's lowest saddle for a stage of the doublet path, so the one given is from its next, which was up to 39 kJ/mol higher.", "Its highest saddle lies below the free reactants in electronic energy, where transition-state theory overstates the rate.", "At 100 °C and 1 bar a complex's free energy in ωB97M-V is 99 kJ/mol under both the free reactants' and the products'. So once collisions have cooled it the pair can be held there, and the products may come far more slowly than this rate, which counts only free reactants."]}, "run_times": ["search over shapes, conformers and spins, with the learned potential OrbMol-v2, 3 runs (6 to 20 atoms): 21 to 49 s each on 4 vCPUs (AMD EPYC, Intel Xeon).", "ωB97X-D3(BJ) relaxations and vibrations, and single points in four functionals, in PySCF, 2 runs (6 to 28 atoms): 1,001 to 1,302 s each on 16 vCPUs (AMD EPYC).", "search over shapes, conformers and spins, with the learned potential OrbMol-v2 (28 atoms): 123 s on 16 vCPUs (AMD EPYC).", "ωB97X-D3(BJ) relaxations and vibrations, and single points in four functionals, in PySCF, 2 runs (14 to 20 atoms): 693 to 1,570 s each on 8 vCPUs (AMD EPYC).", "search for a reaction's path, with the learned potential OrbMol-v2, 2 runs (34 atoms): 1,002 to 2,244 s each on 16 vCPUs (AMD EPYC, Intel Xeon).", "ωB97X-D3(BJ) single points along a path, in PySCF (34 atoms): 7,254 s on 32 vCPUs (AMD EPYC).", "ωB97X-D3(BJ) saddle search and vibrations, and single points in four functionals, in PySCF (34 atoms): 41,533 s on 32 vCPUs (AMD EPYC).", "ωB97X-D3(BJ) relaxation of a complex, its vibrations, and single points in four functionals, in PySCF, 2 runs (34 atoms): 13,147 to 16,108 s each on 32 vCPUs (AMD EPYC, Intel Xeon)."]}